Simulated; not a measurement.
{"material": "I4/mmm Y₂BiO₂(101) on I-42d CuBSe₂(110)", "family": "metals on semiconductors and insulators", "design": {"substrate": "CuBSe2", "film": "Y2BiO2", "fit": 1}, "method": "One abrupt interface between two stoichiometric slabs in vacuum, at 0 K, with the film strained to the substrate. Indices are on the axes of each space group's standard setting. Each crystal was relaxed beforehand in r²SCAN+rVV10 in VASP. The learned potential PET-MAD ranked its faces and endings, and with D3 chose the arrangement, and but for magnetic metals and some other magnets set the film's thinning and inner displacements and each slab's far face, which DFT holds as they are. r²SCAN+rVV10 in our DFT code (PAW, 480 eV, dipole correction) relaxed up to 6 Å on each side of the interface, and the same atoms of each slab alone, for up to three pairs of endings. The values are those of the pair with the highest work of separation less the cost of its two cuts, which is the potential's less what the bare slabs gain in DFT. Band edges are those of the unstrained bulk crystals in HSE06, plus any spin–orbit shift from r²SCAN in VASP, lined up by the atoms' potentials in each slab's middle, and followed to the interface along any field there.", "check_against_measurements": {"summary": "The barriers were compared with published measurements on 249 pairs, whatever face was measured and with a pair's two barriers related by its measured gap, and were 0.45 eV off for electrons and 0.53 for holes (root mean square), with the largest misses on wide gaps. Their differences between two substrates under one metal beat predicting none, though for electrons only narrowly without the gaps of over 5 eV, but those between two metals on one substrate didn't: they were 0.44 eV off against 0.38, though 70% of those measured at 0.2 eV or more had the right sign. The works were compared with those of 62 pairs, mostly from liquid drops on ceramics or glass and then raised by 28% (the median by which the solid metals' calculated surface energies exceed their liquids' measured surface tensions), and were 0.76 J/m² too high on average, most of all on nitrides, SiC and diamond, and their differences were worse than predicting none (1.04 against 0.54 J/m²). The dipole is unchecked. Where two metals' barriers were calculated to differ by 0.65 eV or more, the measured difference was typically a third of that, so a ranking of metals is the calculation's, and may not hold in real contacts. The 25 electron barriers that were calculated at 0.6 eV or less, with 1.5 eV or more for holes, were 0.5 eV too low on average. About a fifth of the library was added after this comparison: most of its magnets, ordered alloys and semimetals, every crystal of over 24 atoms, and those with Pr, Nd or a noble gas. Eleven electron barriers with those metals, seven of them Cr's, were then 0.77 eV off, or 0.43 without Cr on BN, which was 2.2 eV too low. Three more were stopped unfinished.", "properties": {"electron barrier": {"bar": "missed, with an error in a change of substrate of 0.63 eV, against a bar of 0.40 and 1.31 for predicting no change", "least_change_taken_as_resolved": "0.65 eV"}, "hole barrier": {"bar": "missed, with an error in a change of substrate of 0.80 eV, against a bar of 0.40 and 1.71 for predicting no change", "least_change_taken_as_resolved": "0.8 eV"}}, "failed": {"a barrier's change between two metals on one substrate": "an error of 0.44 eV, against a bar of 0.40 and 0.38 for predicting no change", "work of separation": "an error in a change of 1.04 J/m², against a bar of 0.45 and 0.54 for predicting no change"}}, "known_limit": "Against measurements of liquid metals on crystals with a gap, this method's works of separation did worse than predicting no change. They are those of ideal, clean faces, and can be many times the measured ones, above all on diamond, SiC and nitrides. Our DFT code often warns that a k-mesh, which is shifted off Γ, lacks the crystal's symmetry. For 107 bulk crystals with that warning, the HSE06 gaps were within 0.1 eV of VASP's. Its effect on the slabs is untested.", "warnings": ["Nothing tests how far the two crystals would react in time, or whether this interface could be grown. Other faces, endings or oxygen contents can give very different values."], "substrate": {"formula": "CuBSe2", "space_group": "I-42d", "lattice_lengths_A": [5.273, 5.273, 9.643], "face": "(110)", "cells_in_the_ending": 1, "outer_planes_before_relaxing": "CuBSe, Se at 0.3 Å, CuBSe at 2.0 Å, Se at 2.2 Å", "on_the_relaxed_bare_face": "each element's outermost atom lies at a depth of 0.0 Å for Se, 0.9 Å for Cu and 1.1 Å for B", "hse06_gap_eV": 2.34, "r2scan_rvv10_gap_without_spin_orbit_coupling_eV": 1.66, "spin_orbit_coupling_included": true, "bare_ionisation_energy_eV": 5.45, "bare_electron_affinity_eV": 3.1}, "film": {"formula": "Y2BiO2", "space_group": "I4/mmm", "lattice_lengths_A": [3.855, 3.855, 13.401], "face": "(101)", "cells_in_the_ending": 1, "outer_planes_before_relaxing": "O, Y at 0.3 Å, Y at 1.5 Å, O at 1.9 Å", "on_the_relaxed_bare_face": "each element's outermost atom lies at a depth of 0.0 Å for O, 0.5 Å for Y and 2.4 Å for Bi", "note": "The lattice lengths are the unstrained crystal's, and the bare levels the strained film's.", "bare_work_function_eV": 2.01}, "fit": "4 cells of Y₂BiO₂(101) on 3 of CuBSe₂(110), with [11-1] along [1-10], in 107.9 Å² and 200 atoms; the film is strained by +3.6% and −3.1% in the plane and +0.6% along its normal", "values": {"electron_barrier_eV": 1.01, "hole_barrier_eV": 1.33, "work_of_separation_J_per_m2": 0.53, "shortest_distance_across_A": 2.1, "interface_dipole_eV": -2.11}, "standard_errors": {}, "definitions": {"electron_barrier_eV": "The substrate's conduction edge less the Fermi level.", "hole_barrier_eV": "The Fermi level less the substrate's valence edge.", "work_of_separation_J_per_m2": "The energy to part the interface into two relaxed slabs, with the film still strained.", "shortest_distance_across_A": "The shortest distance between an atom of the substrate and one of the film.", "interface_dipole_eV": "How far joining raises the film's levels against the substrate's, from where a common vacuum level puts them."}, "search": ["the learned potential PET-MAD, with D3's dispersion, relaxed 96 placings of 3 pairs of endings, and has a work of separation of 0.69 J/m² for this one", "CuBSe₂ ends, before relaxing and in one cell of its face, in CuBSe, Se at 0.3 Å, CuBSe at 2.0 Å, Se at 2.2 Å", "Y₂BiO₂ ends, before relaxing and in one cell of its face, in O, Y at 0.3 Å, Y at 1.5 Å, O at 1.9 Å"], "other_endings": ["in the same DFT with Y₂BiO₂ ending in Y, O at 0.3 Å, Bi at 1.2 Å, O at 2.2 Å, which ranks 0.18 J/m² behind: electron barrier 0.84 eV, hole barrier 1.50 eV, dipole −1.44 eV and work of separation 0.48 J/m², with a bare work function of 2.51 eV for Y₂BiO₂ and O–Se nearest across (its joined cell's furthest atom, of B, moved 0.89 Å)", "in the same DFT with Y₂BiO₂ ending in Bi, O at 0.9 Å, Y at 1.2 Å, Y at 2.5 Å, which ranks 0.20 J/m² behind: electron barrier 0.82 eV, hole barrier 1.52 eV, dipole −0.37 eV and work of separation 0.33 J/m², with a bare work function of 3.56 eV for Y₂BiO₂ and O–Se nearest across (its joined cell's furthest atom, of Bi, moved 1.01 Å)"], "bonding": "shortest distance across 2.10 Å (O–Cu, the film's atom first); contacts within 1.17 times their covalent radii and 0.7 Å of both atoms' shortest: O–Cu 0.9 per nm² at 2.10 Å, Y–Se 6.5 per nm² at 2.94–3.62 Å, Y–Cu 0.9 per nm² at 3.13 Å", "structure": {"cell_A": [[4.562, 5.899, 0.0], [-13.723, 5.899, 0.0], [0.0, 0.0, 46.08]], "symbols": "Se Cu B Se Se Cu B Se Se Cu B Se Se Cu B Se Se Cu B Se Se Cu B Se Se Cu B Se Se Cu B Se Se Cu B Se Se Cu B Se Se Cu B Se Se Cu B Se Se Cu B Se Se Cu B Se Se Cu B Se Se Cu B Se Se Cu B Se Se Cu B Se Se Cu B Se Se Cu B Se Se Cu B Se Se Cu B Se Se Cu B Se Se Cu B Se Se Cu B Se Se Cu B Se Se Cu B Se Se Cu B Se Se Cu B Se Se Cu B Se Bi O Y Y O Bi O Y Y O Bi O Y Y O Bi O Y Y O Bi O Y Y O Bi O Y Y O Bi O Y Y O Bi O Y Y O Bi O Y Y O Bi O Y Y O Bi O Y Y O Bi O Y Y O Bi O Y Y O Bi O Y Y O Bi O Y Y O Bi O Y Y O", "substrate_atoms": 120, "positions_from_the_learned_potential_A": [[-2.4, 6.85, 6.65], [-4.2, 5.71, 7.58], [-2.07, 8.46, 7.65], [-6.31, 9.29, 7.3], [-7.85, 3.62, 8.84], [-1.66, 6.12, 8.81], [-5.27, 8.84, 9.02], [-5.45, 6.77, 9.23], [-6.16, 9.72, 10.72], [-6.83, 2.96, 10.9], [-4.59, 5.89, 10.9], [-2.6, 6.51, 11.04], [-5.64, 6.5, 12.58], [-5.35, 8.85, 12.75], [-1.53, 5.9, 12.75], [-7.71, 3.82, 12.92], [-2.38, 6.77, 14.44], [-4.58, 5.9, 14.62], [-6.86, 2.95, 14.62], [-6.41, 9.45, 14.79], [-7.92, 3.55, 16.31], [-1.53, 5.9, 16.48], [-5.35, 8.85, 16.48], [-5.43, 6.77, 16.65], [-6.2, 9.72, 18.17], [-6.86, 2.95, 18.34], [-4.58, 5.9, 18.34], [-2.59, 6.5, 18.52], [-5.66, 6.52, 20.07], [-5.36, 8.88, 20.24], [-1.55, 5.9, 20.18], [-7.7, 3.82, 20.33], [-2.35, 6.82, 21.87], [-4.71, 6.39, 22.35], [-6.76, 2.98, 21.98], [-6.45, 9.54, 22.27], [-7.95, 3.46, 23.57], [-7.62, 5.87, 24.17], [-5.15, 8.38, 23.27], [-5.48, 6.95, 24.62], [-8.49, 6.85, 6.65], [-10.3, 5.71, 7.58], [-8.16, 8.46, 7.65], [1.32, 3.39, 7.3], [-9.39, 9.52, 8.84], [-7.76, 6.12, 8.81], [-11.36, 8.84, 9.02], [-11.54, 6.77, 9.23], [1.47, 3.82, 10.72], [-8.36, 8.86, 10.9], [-10.68, 5.89, 10.9], [-8.69, 6.51, 11.04], [-11.73, 6.5, 12.58], [2.28, 2.95, 12.75], [-7.63, 5.9, 12.75], [-9.24, 9.72, 12.92], [-8.48, 6.77, 14.44], [-10.68, 5.9, 14.62], [-8.39, 8.85, 14.62], [1.22, 3.55, 14.79], [-9.45, 9.45, 16.31], [-7.63, 5.9, 16.48], [2.28, 2.95, 16.48], [-11.52, 6.77, 16.65], [1.43, 3.82, 18.17], [-8.39, 8.85, 18.34], [-10.68, 5.9, 18.34], [-8.69, 6.5, 18.52], [-11.76, 6.48, 20.05], [-11.44, 8.83, 20.17], [-7.64, 5.88, 20.22], [-9.25, 9.69, 20.38], [-8.43, 6.72, 21.98], [-10.78, 6.24, 22.26], [-8.37, 8.8, 22.06], [1.26, 3.55, 22.25], [-9.5, 9.05, 23.8], [-9.4, 11.36, 23.62], [-11.28, 8.15, 23.26], [-12.03, 6.61, 24.33], [-0.87, 0.95, 6.65], [1.89, 5.71, 7.58], [-0.53, 2.56, 7.65], [-4.77, 3.39, 7.3], [-1.76, 3.62, 8.84], [-0.13, 0.22, 8.81], [-3.74, 2.94, 9.02], [0.65, 6.77, 9.23], [-4.63, 3.82, 10.72], [-0.73, 2.96, 10.9], [1.51, 5.89, 10.9], [-1.06, 0.61, 11.04], [0.46, 6.5, 12.58], [-3.81, 2.95, 12.75], [-0.0, 0.0, 12.75], [-1.61, 3.82, 12.92], [-0.85, 0.87, 14.44], [1.51, 5.9, 14.62], [-0.77, 2.95, 14.62], [-4.87, 3.55, 14.79], [-1.83, 3.55, 16.31], [-0.0, 0.0, 16.48], [-3.81, 2.95, 16.48], [0.67, 6.77, 16.65], [-4.66, 3.82, 18.17], [-0.77, 2.95, 18.34], [1.51, 5.9, 18.34], [-1.06, 0.6, 18.52], [0.44, 6.5, 20.07], [-3.81, 2.96, 20.23], [-9.18, 11.77, 20.18], [-1.61, 3.82, 20.36], [-0.92, 0.88, 21.82], [1.42, 5.99, 22.22], [-0.69, 2.95, 22.02], [-4.83, 3.81, 22.25], [-1.71, 3.55, 23.77], [-0.96, 5.83, 23.44], [-3.59, 2.84, 23.43], [0.85, 7.02, 24.32], [-10.29, 8.26, 39.43], [-13.21, 5.99, 39.29], [-11.26, 5.14, 38.96], [-7.54, 8.03, 37.66], [-7.8, 10.19, 37.29], [-10.97, 7.73, 36.4], [-7.19, 8.3, 35.45], [-7.45, 10.46, 35.1], [-8.48, 7.29, 33.91], [-8.74, 9.46, 33.58], [-11.84, 7.06, 32.66], [-8.09, 7.61, 31.73], [-8.35, 9.78, 31.41], [-9.4, 6.57, 30.27], [-9.69, 8.73, 29.92], [-12.91, 6.28, 28.7], [-8.97, 6.9, 28.09], [-9.29, 9.06, 27.79], [-10.25, 5.98, 26.6], [-10.53, 8.09, 26.34], [-8.0, 5.31, 39.43], [-6.36, 8.94, 39.29], [-4.41, 8.09, 38.96], [-5.24, 5.08, 37.66], [-5.51, 7.24, 37.29], [-8.68, 4.78, 36.4], [-4.9, 5.35, 35.45], [-5.16, 7.51, 35.1], [-6.19, 4.34, 33.91], [-6.45, 6.51, 33.58], [-9.55, 4.11, 32.66], [-5.8, 4.66, 31.73], [-6.06, 6.83, 31.41], [-7.14, 3.64, 30.24], [-7.36, 5.79, 29.88], [-5.99, 9.25, 28.68], [-6.8, 3.94, 28.0], [-6.99, 6.09, 27.71], [-3.46, 8.86, 26.45], [-8.31, 5.19, 26.04], [-1.15, 8.26, 39.43], [-4.07, 5.99, 39.29], [-2.12, 5.14, 38.96], [-2.95, 2.13, 37.66], [-3.22, 4.29, 37.29], [-1.83, 7.73, 36.4], [-2.61, 2.4, 35.45], [-2.87, 4.56, 35.1], [0.66, 7.29, 33.91], [-4.16, 3.56, 33.58], [-2.7, 7.06, 32.66], [-3.51, 1.71, 31.73], [-3.77, 3.88, 31.41], [-0.29, 6.57, 30.26], [-5.13, 2.82, 29.86], [-3.71, 6.2, 28.69], [0.05, 6.81, 28.03], [-4.82, 3.06, 27.7], [-1.17, 5.86, 26.51], [-1.58, 7.96, 26.2], [1.14, 5.31, 39.43], [-1.78, 3.04, 39.29], [0.17, 2.19, 38.96], [3.9, 5.08, 37.66], [-0.93, 1.34, 37.29], [0.46, 4.78, 36.4], [-9.48, 11.25, 35.45], [-0.58, 1.61, 35.1], [2.95, 4.34, 33.91], [2.69, 6.51, 33.58], [-0.41, 4.11, 32.66], [3.35, 4.66, 31.73], [-1.48, 0.93, 31.41], [2.01, 3.64, 30.28], [1.74, 5.79, 29.88], [-1.49, 3.27, 28.69], [2.38, 3.92, 28.1], [2.05, 6.02, 27.69], [1.17, 2.87, 26.59], [0.75, 4.9, 26.22]], "relaxed_positions_A": [[-2.4, 6.85, 6.65], [-4.2, 5.71, 7.58], [-2.07, 8.46, 7.65], [-6.31, 9.29, 7.3], [-7.85, 3.62, 8.84], [-1.66, 6.12, 8.81], [-5.27, 8.84, 9.02], [-5.45, 6.77, 9.23], [-6.16, 9.72, 10.72], [-6.83, 2.96, 10.9], [-4.59, 5.89, 10.9], [-2.6, 6.51, 11.04], [-5.64, 6.5, 12.58], [-5.35, 8.85, 12.75], [-1.53, 5.9, 12.75], [-7.71, 3.82, 12.92], [-2.38, 6.77, 14.44], [-4.58, 5.9, 14.62], [-6.86, 2.95, 14.62], [-6.41, 9.45, 14.79], [-7.92, 3.55, 16.31], [-1.53, 5.9, 16.48], [-5.35, 8.85, 16.48], [-5.43, 6.77, 16.65], [-6.2, 9.72, 18.17], [-6.86, 2.95, 18.34], [-4.58, 5.9, 18.34], [-2.59, 6.5, 18.52], [-5.65, 6.51, 20.06], [-5.35, 8.87, 20.24], [-1.54, 5.89, 20.19], [-7.7, 3.82, 20.34], [-2.35, 6.81, 21.87], [-4.75, 6.41, 22.4], [-6.75, 2.99, 22.0], [-6.43, 9.56, 22.27], [-7.94, 3.44, 23.6], [-7.58, 5.83, 24.24], [-5.14, 8.34, 23.25], [-5.5, 6.97, 24.67], [-8.49, 6.85, 6.65], [-10.3, 5.71, 7.58], [-8.16, 8.46, 7.65], [1.32, 3.39, 7.3], [-9.39, 9.52, 8.84], [-7.76, 6.12, 8.81], [-11.36, 8.84, 9.02], [-11.54, 6.77, 9.23], [1.47, 3.82, 10.72], [-8.36, 8.86, 10.9], [-10.68, 5.89, 10.9], [-8.69, 6.51, 11.04], [-11.73, 6.5, 12.58], [2.28, 2.95, 12.75], [-7.63, 5.9, 12.75], [-9.24, 9.72, 12.92], [-8.48, 6.77, 14.44], [-10.68, 5.9, 14.62], [-8.39, 8.85, 14.62], [1.22, 3.55, 14.79], [-9.45, 9.45, 16.31], [-7.63, 5.9, 16.48], [2.28, 2.95, 16.48], [-11.52, 6.77, 16.65], [1.43, 3.82, 18.17], [-8.39, 8.85, 18.34], [-10.68, 5.9, 18.34], [-8.69, 6.5, 18.52], [-11.75, 6.48, 20.05], [-11.44, 8.83, 20.18], [-7.63, 5.88, 20.23], [-9.25, 9.68, 20.38], [-8.4, 6.72, 21.98], [-10.79, 6.27, 22.3], [-8.36, 8.81, 22.07], [1.26, 3.53, 22.25], [-9.48, 9.06, 23.8], [-9.27, 11.36, 23.56], [-11.23, 8.11, 23.22], [-12.03, 6.64, 24.42], [-0.87, 0.95, 6.65], [1.89, 5.71, 7.58], [-0.53, 2.56, 7.65], [-4.77, 3.39, 7.3], [-1.76, 3.62, 8.84], [-0.13, 0.22, 8.81], [-3.74, 2.94, 9.02], [0.65, 6.77, 9.23], [-4.63, 3.82, 10.72], [-0.73, 2.96, 10.9], [1.51, 5.89, 10.9], [-1.06, 0.61, 11.04], [0.46, 6.5, 12.58], [-3.81, 2.95, 12.75], [0.0, 0.0, 12.75], [-1.61, 3.82, 12.92], [-0.85, 0.87, 14.44], [1.51, 5.9, 14.62], [-0.77, 2.95, 14.62], [-4.87, 3.55, 14.79], [-1.83, 3.55, 16.31], [0.0, 0.0, 16.48], [-3.81, 2.95, 16.48], [0.67, 6.77, 16.65], [-4.66, 3.82, 18.17], [-0.77, 2.95, 18.34], [1.51, 5.9, 18.34], [-1.06, 0.6, 18.52], [0.45, 6.5, 20.07], [-3.81, 2.96, 20.23], [-9.18, 11.76, 20.19], [-1.61, 3.82, 20.37], [-0.92, 0.88, 21.82], [1.43, 5.93, 22.22], [-0.69, 2.96, 22.03], [-4.84, 3.81, 22.24], [-1.71, 3.55, 23.79], [-0.92, 5.8, 23.4], [-3.6, 2.85, 23.46], [0.84, 7.01, 24.3], [-10.3, 8.24, 39.5], [-13.22, 5.97, 39.36], [-11.27, 5.12, 39.03], [-7.54, 8.01, 37.73], [-7.8, 10.17, 37.36], [-10.97, 7.71, 36.47], [-7.19, 8.28, 35.52], [-7.46, 10.44, 35.18], [-8.48, 7.27, 33.98], [-8.74, 9.44, 33.65], [-11.85, 7.04, 32.73], [-8.09, 7.59, 31.81], [-8.35, 9.76, 31.48], [-9.39, 6.56, 30.34], [-9.69, 8.71, 29.99], [-12.99, 6.36, 28.74], [-8.97, 6.87, 28.17], [-9.27, 9.05, 27.88], [-10.25, 5.98, 26.66], [-10.46, 8.11, 26.39], [-8.01, 5.29, 39.5], [-6.36, 8.92, 39.36], [-4.42, 8.07, 39.03], [-5.25, 5.06, 37.73], [-5.51, 7.22, 37.36], [-8.68, 4.76, 36.47], [-4.9, 5.33, 35.52], [-5.17, 7.49, 35.18], [-6.19, 4.32, 33.98], [-6.45, 6.49, 33.65], [-9.56, 4.09, 32.73], [-5.8, 4.64, 31.81], [-6.06, 6.81, 31.48], [-7.13, 3.63, 30.31], [-7.35, 5.78, 29.94], [-5.98, 9.19, 28.68], [-6.82, 3.91, 28.06], [-7.0, 6.07, 27.77], [-3.46, 8.83, 26.51], [-8.32, 5.16, 26.09], [-1.15, 8.24, 39.5], [-4.07, 5.97, 39.36], [-2.13, 5.12, 39.03], [-2.96, 2.11, 37.73], [-3.22, 4.27, 37.36], [-1.83, 7.71, 36.47], [-2.61, 2.38, 35.52], [-2.88, 4.54, 35.18], [0.66, 7.27, 33.98], [-4.16, 3.54, 33.65], [-2.7, 7.04, 32.73], [-3.51, 1.69, 31.81], [-3.77, 3.86, 31.48], [-0.28, 6.56, 30.32], [-5.14, 2.8, 29.93], [-3.64, 6.05, 28.67], [0.06, 6.79, 28.08], [-4.83, 3.03, 27.76], [-1.11, 5.86, 26.52], [-1.56, 7.95, 26.24], [1.14, 5.29, 39.5], [-1.78, 3.02, 39.36], [0.16, 2.17, 39.03], [3.89, 5.06, 37.73], [-0.93, 1.32, 37.36], [0.46, 4.76, 36.47], [-9.48, 11.23, 35.52], [-0.59, 1.59, 35.18], [2.95, 4.32, 33.98], [2.69, 6.49, 33.65], [-0.41, 4.09, 32.73], [3.34, 4.64, 31.81], [-1.48, 0.91, 31.48], [2.01, 3.61, 30.35], [1.72, 5.77, 29.95], [-1.52, 3.28, 28.65], [2.39, 3.9, 28.18], [2.06, 6.0, 27.78], [1.24, 2.88, 26.61], [0.82, 4.91, 26.24]], "largest_force_eV_per_A": 0.034}, "run_times": ["structure search with the learned potential PET-MAD and D3 (200 atoms): 378 s on 16 vCPUs (Intel Xeon).", "r²SCAN+rVV10 potentials and edges of a bulk crystal in our DFT code (8 atoms): 9 s on 16 vCPUs (AMD EPYC).", "HSE06 band edges of a bulk crystal in our DFT code (8 atoms): 15 s on 16 vCPUs (AMD EPYC).", "r²SCAN+rVV10 relaxation of a slab in our DFT code, 7 runs (80 to 200 atoms): 85 to 1,242 s each on 16 vCPUs (AMD EPYC).", "r²SCAN+rVV10 single point of a slab in our DFT code, 3 runs (200 atoms): 324 to 549 s each on 60 vCPUs (AMD EPYC, Intel Xeon).", "r²SCAN+rVV10 single point of a slab in our DFT code, 4 runs (80 to 120 atoms): 69 to 327 s each on 16 vCPUs (AMD EPYC, Intel Xeon)."]}